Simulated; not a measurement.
{"property": "how strain changes a point defect's energies", "host": "quartz-type GeO2", "formula": "GeO2", "defect": "N on a site of O paired with an interstitial H", "symbol": "N_O–H_i", "method": "Plane-wave PAW DFT, in a supercell of 126 sites with one k-point away from Γ, Gaussian smearing of 0.01 eV and no symmetry, at 0 K and without vibrations, dispersion or spin–orbit coupling. Each charge starts from its own lowest site, structure and spin, which a search of many sites, rebonded shapes and random moves had found in r²SCAN and HSE06, without strain and with an older build. HSE06 relaxed the atoms to 0.005 eV/Å without strain, and to 0.01 at each strain of the series. DD-r²SCAN and r²SCAN each moved the atoms again, without strain. Each method has its own lattice and elastic constants, and its cutoff's middle is 510 eV in HSE06, 570 eV in DD-r²SCAN and 570 eV in r²SCAN. DD-r²SCAN is a dielectric-dependent global hybrid on r²SCAN, whose 33.9% of exact exchange is the inverse of r²SCAN's optical permittivity. Each relaxed cell was searched for lower electronic states, with an open shell's net spin held. A strained one starts from the unstrained structure and magnetic order, so another form may come lower under strain. Dipoles come from the stress less the perfect supercell's, averaged over the defect's own symmetry. Charged formation energies have Kumagai and Oba's correction, with r²SCAN's static permittivity and its slope in the strain. Their dipoles take the band edge's own slope, in place of the program's estimated offset.", "known_error": "Against measurements, and as a share of their mean size, HSE06 missed the volumes of 12 dopants in Si, Ge, GaAs and diamond by 20% on average, the pressure shifts of 16 levels in Si, Ge, GaAs and InP by 19%, and the traceless dipoles of 6 defects in Si and diamond by 26%, with every clear sign right. Most of those levels' shifts are largely the band's own. No other host was checked, and so no oxide or nitride.", "definitions": "Strain and stress are positive in tension. The conventional cell's a lies along x and its b in the plane of x and y, and tensors are listed as xx, yy, zz, yz, xz and xy. The elastic dipole is minus the formation energy's slope in the strain, with the atoms' chemical potentials fixed. The relaxation volume is that energy's slope in the pressure, where 1 Å³ is 6.24 meV/GPa. It's the crystal's change of volume at a fixed number of sites. An atom's listed neighbours are only its nearest, and may leave out bonds that are over about a tenth longer. A charged defect's values depend on where its electrons go, and have the Fermi level tied to the valence band's top unless they name the conduction band. Where a strain splits either edge, dipoles and slopes take its mean, while the series takes the highest valence state and the lowest conduction one. Under biaxial strain the crystal is a film on the named plane with a free face, and under uniaxial stress a bar along the named direction with free sides, both by linear elasticity. Slopes are for the printed orientation under each equivalent plane or direction. The series takes at each sign the one that lowers the energy most, as if the defect could turn. Each charge is oriented and turned by itself, so the difference of two charges' printed slopes needn't be a level's. The values hold only for the printed form and its copies under the host's symmetry. Any form on an unlike site or along an unlike bond wasn't strained, though it can lie close in energy and have slopes of the other sign.", "notes": ["By the search it can also take the charge +2, at which it wasn't strained.", "All the methods share a supercell and k-point that needn't have the host's symmetry. Where an unpaired electron has nearly equal orbitals to choose from, that can pick one or turn the dipole."], "host_crystal": {"space_group": "P3_121", "a_b_c_Å": {"HSE06": [5.066, 5.066, 5.698], "DD-r²SCAN": [4.996, 4.996, 5.633], "r²SCAN": [4.987, 4.987, 5.675]}, "volume_per_atom_Å3": {"HSE06": 14.07, "DD-r²SCAN": 13.53, "r²SCAN": 13.58}, "bulk_modulus_GPa": {"HSE06": 37, "DD-r²SCAN": 39, "r²SCAN": 40}, "elastic_constants_in_HSE06_GPa": {"C11": 62, "C12": 19, "C13": 22, "C14": -3, "C24": 3, "C33": 99, "C44": 37, "C56": -3, "C66": 22}, "band_gap_eV": {"HSE06": 5.51, "DD-r²SCAN": 7.84, "r²SCAN": 4.22}, "gap_under_pressure_meV_per_GPa": {"HSE06": 56.0, "DD-r²SCAN": 51.3, "r²SCAN": 41.7}, "dipole_to_add_per_unit_charge_for_the_conduction_band_in_HSE06_eV": [2.2, 2.2, 1.5, 0.0, 0.0, 0.0]}, "states": [{"charge": 1, "net_spin_μB": 1, "structure_in_HSE06": {"point_group_within_0.04_Å": "1", "in_words": "One N has 1 H at 1.03 Å and 2 Ge at 1.92 to 1.93 Å, and lies 0.36 Å from a site of O, which in the perfect crystal has 2 neighbours at a mean 1.74 Å. One H lies between the sites, with 1 N at 1.03 Å. The largest moments, in μB, are 0.81 on N.", "nearest_atoms_Å": ["N 0.48 -0.19 0.00", "H -0.48 0.19 0.00", "Ge 1.72 1.02 -0.83", "Ge 0.70 -1.63 1.27"]}, "Bader_charges_and_volumes_in_HSE06": "N -1.00 e and 15.7 Å³; H +0.49 e and 3.0 Å³; the perfect host's Ge +2.60 e and 7.5 Å³; the perfect host's O -1.30 e and 17.3 Å³", "elastic_dipole_eV": {"HSE06": [-0.5, 0.3, 1.9, -0.8, 0.5, 1.2], "DD-r²SCAN": [-0.4, 0.2, 2.2, -0.8, 0.6, 1.2], "r²SCAN": [-0.4, 0.1, 2.1, -0.8, 0.5, 1.0]}, "relaxation_volume_Å3": {"HSE06": 1.2, "DD-r²SCAN": 1.3, "r²SCAN": 0.9}, "relaxation_volume_with_the_Fermi_level_at_the_conduction_band_Å3": {"HSE06": 10.2, "DD-r²SCAN": 9.5, "r²SCAN": 7.6}, "slopes_of_the_formation_energy": {"meV_per_%_of_biaxial_strain": {"(0 0 1)": {"HSE06": 10, "DD-r²SCAN": 11, "r²SCAN": 12}}, "meV_per_%_of_strain_under_uniaxial_stress": {"[1 0 0]": {"HSE06": 9, "DD-r²SCAN": 9, "r²SCAN": 8}, "[1 1 0]": {"HSE06": -12, "DD-r²SCAN": -12, "r²SCAN": -10}, "[0 1 0]": {"HSE06": 14, "DD-r²SCAN": 15, "r²SCAN": 14}}}}, {"charge": 0, "net_spin_μB": 0, "structure_in_HSE06": {"point_group_within_0.1_Å": "1", "in_words": "One N has 1 H at 1.02 Å and 2 Ge at 1.80 Å, and lies 0.21 Å from a site of O, which in the perfect crystal has 2 neighbours at a mean 1.74 Å. One H lies between the sites, with 1 N at 1.02 Å.", "nearest_atoms_Å": ["N 0.45 -0.23 -0.06", "H -0.45 0.23 0.06", "Ge 1.63 0.98 -0.66", "Ge 0.67 -1.44 1.26"]}, "Bader_charges_and_volumes_in_HSE06": "N -1.50 e and 16.7 Å³; H +0.43 e and 3.4 Å³", "elastic_dipole_eV": {"HSE06": [0.4, 1.7, 1.0, -0.9, -0.4, 1.2], "DD-r²SCAN": [0.4, 1.7, 1.1, -0.9, -0.4, 1.3], "r²SCAN": [0.3, 1.7, 1.2, -0.9, -0.3, 1.2]}, "relaxation_volume_Å3": {"HSE06": 4.5, "DD-r²SCAN": 4.5, "r²SCAN": 4.2}, "slopes_of_the_formation_energy": {"meV_per_%_of_biaxial_strain": {"(0 0 1)": {"HSE06": -16, "DD-r²SCAN": -17, "r²SCAN": -15}}, "meV_per_%_of_strain_under_uniaxial_stress": {"[1 0 0], [0 1 0]": {"HSE06": 3, "DD-r²SCAN": 3, "r²SCAN": 4}, "[1 1 0]": {"HSE06": -23, "DD-r²SCAN": -24, "r²SCAN": -24}}}}], "levels": [{"transition": "(+1/0)", "above_the_valence_band_eV": {"HSE06": 1.37, "DD-r²SCAN": 2.68, "r²SCAN": 0.63}, "growth_of_its_distance_from_the_valence_band_meV_per_GPa": {"HSE06": 20, "DD-r²SCAN": 20, "r²SCAN": 21}, "growth_of_its_distance_from_the_conduction_band_meV_per_GPa": {"HSE06": 36, "DD-r²SCAN": 32, "r²SCAN": 21}}], "agreement_of_the_methods": "Each of the defect's volumes and slopes has 3 methods. Of the 11 that aren't close to zero, they agree on every sign, and their range is a median 13% of the largest size. They agree on the order of the charges' volumes.", "series_in_HSE06": {"hydrostatic_pressure": {"volume_change_%": [-1.5, 0.0, 1.5], "pressure_GPa": [0.57, 0.0, -0.55], "band_gap_eV": [5.543, 5.513, 5.48], "charge_+1": {"change_in_formation_energy_meV": [5, 0, -5], "the_same_at_the_conduction_band_meV": [35, 0, -38], "mean_distance_from_N_to_its_1_nearest_H_Å": [1.033, 1.033, 1.033], "mean_distance_from_H_to_its_1_nearest_N_Å": [1.033, 1.033, 1.033]}, "charge_0": {"change_in_formation_energy_meV": [16, 0, -16], "mean_distance_from_N_to_its_1_nearest_H_Å": [1.017, 1.017, 1.016], "mean_distance_from_H_to_its_1_nearest_N_Å": [1.017, 1.017, 1.016]}, "(+1/0)_above_the_valence_band_eV": [1.379, 1.368, 1.356]}, "biaxial_strain_on_(0 0 1)": {"strain_%": [-2.0, -1.0, 0.0, 1.0, 2.0], "stress_GPa": [-1.51, -0.73, 0.0, 0.7, 1.36], "volume_change_per_unit_strain": 1.55, "band_gap_eV": [5.557, 5.546, 5.513, 5.474, 5.432], "rise_of_the_valence_top_beyond_its_mean_slope_meV": [26, 3, 0, 0, 0], "charge_+1": {"change_in_formation_energy_meV": [1, -8, 0, 9, 16], "the_same_at_the_conduction_band_meV": [45, 25, 0, -30, -65], "mean_distance_from_N_to_its_1_nearest_H_Å": [1.034, 1.034, 1.033, 1.033, 1.032], "mean_distance_from_H_to_its_1_nearest_N_Å": [1.034, 1.034, 1.033, 1.033, 1.032]}, "charge_0": {"change_in_formation_energy_meV": [32, 17, 0, -18, -36], "mean_distance_from_N_to_its_1_nearest_H_Å": [1.017, 1.017, 1.017, 1.016, 1.016], "mean_distance_from_H_to_its_1_nearest_N_Å": [1.017, 1.017, 1.017, 1.016, 1.016]}, "(+1/0)_above_the_valence_band_eV": [1.399, 1.393, 1.368, 1.341, 1.316]}, "uniaxial_stress_along_[1 0 0]_unless_another_is_named": {"strain_%": [-1.0, 0.0, 1.0], "stress_GPa": [-0.52, 0.0, 0.54], "volume_change_per_unit_strain": 0.58, "band_gap_eV": [5.525, 5.513, 5.498], "charge_+1": {"direction": ["[0 1 0]", null, "[1 1 0]"], "change_in_formation_energy_meV": [-14, 0, -12], "the_same_at_the_conduction_band_meV": [-2, 0, -27], "mean_distance_from_N_to_its_1_nearest_H_Å": [1.034, 1.033, 1.034], "mean_distance_from_H_to_its_1_nearest_N_Å": [1.034, 1.033, 1.034]}, "charge_0": {"direction": ["[1 0 0]", null, "[1 1 0]"], "change_in_formation_energy_meV": [-3, 0, -23], "mean_distance_from_N_to_its_1_nearest_H_Å": [1.017, 1.017, 1.017], "mean_distance_from_H_to_its_1_nearest_N_Å": [1.017, 1.017, 1.017]}, "(+1/0)_above_the_valence_band_eV": [1.378, 1.368, 1.357]}}, "run_times": ["HSE06 relaxation and search for lower states of the perfect supercell, in the DFT code (126 atoms): 28 s on one H200.", "HSE06 relaxation and search for lower states, in the DFT code, 2 runs (127 atoms): 26 to 28 s each on one H100.", "HSE06 relaxations and searches for lower states under strain of the perfect supercell, in the DFT code, 5 runs (126 atoms): 38 to 70 s each on one H200.", "HSE06 relaxations and searches for lower states under strain, in the DFT code, 2 runs (127 atoms): 149 to 163 s each on one H100.", "DD-r²SCAN relaxation and search for lower states of the perfect supercell, in the DFT code (126 atoms): 34 s on one H200.", "DD-r²SCAN relaxation and search for lower states, in the DFT code, 2 runs (127 atoms): 36 to 38 s each on one H100.", "r²SCAN relaxation and search for lower states of the perfect supercell, in the DFT code (126 atoms): 163 s on 8 vCPUs (AMD EPYC).", "r²SCAN relaxation and search for lower states, in the DFT code, 2 runs (127 atoms): 137 to 266 s each on 8 vCPUs (AMD EPYC 9755)."]}